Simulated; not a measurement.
{"property": "nucleation of a metal on a surface: a small cluster, flat against heaped", "metal": "Ta", "atoms": 4, "substrate": "Ti(0001)", "series": ["Ta clusters on Ti(0001), by the number of atoms", "Clusters of 4 atoms on Ti(0001), by the metal", "Clusters of 4 Ta atoms, by the substrate"], "slab": "The slab was cut from the bulk crystal, and its lowest 32 atoms are held. Its cell has 64 atoms.", "method": "Plane-wave PAW DFT, with a dipole correction, a 3×3 k-mesh and 0.15 eV of Gaussian smearing, from which the energies are extrapolated to none. PBEsol (cutoff 420 eV) chose the structures. r²SCAN+rVV10 (450 eV) and RPBE (420 eV) relaxed those again wherever they give a value, with no wider search. Each of these has its own lattice constant, with r²SCAN+rVV10's c/a. In the DFT code each final energy had a search for lower electronic states with collinear spins, which doesn't try every magnetic order. There is no spin–orbit, zero-point or thermal term, and no vibrations were calculated. The free atom is in each method's lowest state, which needn't be the real atom's.", "search": "The learned potentials PET-MAD-S v1.6.0 and PET-OMat-S v1.0.0 (with D3) relaxed 200 random, grown and altered starts, and any that split or came within 4.3 Å of its periodic image was dropped. PBEsol at 420 eV on a 2×2 k-mesh shifted off Γ began to relax 9 of their low structures, and went on with 2, of which 2 had the full settings. A potential also chose some of the relaxations' steps, but every structure here ends on DFT's own forces (at most 0.06 eV/Å, or 0.08 in the other relaxed methods). In r²SCAN+rVV10 the lone adatom is a lower one, at another site or spin than the one that is printed, from a separate search for its diffusion in the same cell. The clusters had no such search, so that is left out of the agreement on the binding's sign.", "definitions": "A cluster is heaped if an atom sits on top of others, or stands over 1.2 Å above one and clearly further from the slab, so an upright one counts. Any other is called flat, and can be tilted, puckered or even three-dimensional. Either may be a saddle. One under which a bond of the slab has parted counts apart, as reacted. Reactions, alloying and defects weren't searched for. But for their difference, the energies are of the lower of flat and heaped, and a positive binding is a gain.", "known_errors": "This method missed our own marks against measurements. In r²SCAN+rVV10, dimers' binding on metals had a median error of 47% (0.09 eV; always guessing the measured median gives 34%), too strong in 6 of 14, with the right sign in 10 of 11 changes over 0.1 eV. Lone atoms' binding, nearly all on metals, had a median error of 26% (0.53 eV; always guessing the measured median gives 15%), too strong in 21 of 26, with the right sign in 48 of 62 changes over 0.1 eV. Whether the flat cluster of six is the lower gave the observed wetting in 50 of 59 pairs, and wrongly said 'wets' in 9 and 'does not wet' in 0, while guessing that metals alone are wetted gets 50. No nitride, silica or passivated face was among these. A search of twice the effort from another seed, on 25 random pairs of this sort, ended over 0.1 eV lower for 8 of 129 structures and as much higher for 1 (by at most 1.2 eV, or 11% of that one's binding against free atoms). It found 6 forms that the first hadn't, and missed 3. With a denser mesh (and a metal one layer thicker) or a wider sheet, the binding per atom of 12 clusters of four against free atoms moved by at most 0.09 eV (2%). Heaped less flat moved by at most 0.11 eV (10% of its mean size), but for one case whose new search missed the lowest heap, by 2.0 eV.", "doubts": ["Some of these results are doubtful; see the notes after them."], "energies_eV": {"heaped less flat, for the whole cluster (positive if flat is lower)": {"PBEsol": 1.85, "r²SCAN+rVV10": 1.97, "RPBE": 1.75}, "binding per atom, against lone adatoms": {"PBEsol": 1.08, "r²SCAN+rVV10": 1.08, "RPBE": 1.02}, "binding of the last atom, against a lone adatom": {"PBEsol": 1.14, "r²SCAN+rVV10": 1.33, "RPBE": 1.11}, "energy per atom over the bulk metal": {"PBEsol": 0.99, "r²SCAN+rVV10": 1.23, "RPBE": 0.93}, "binding per atom, against free atoms": {"PBEsol": 7.95, "r²SCAN+rVV10": 7.08, "RPBE": 6.54}, "binding against two clusters, of 2 and 2 atoms": {"PBEsol": 1.86, "r²SCAN+rVV10": 2.81, "RPBE": 2.21}}, "agreement_on_the_sign": {"heaped less flat, for the whole cluster (positive if flat is lower)": "all 3 methods agree", "binding per atom, against lone adatoms": "all 2 methods agree"}, "structures_in_PBEsol": {"surface_cell_ang": [[11.6, 0.0], [5.8, 10.05]], "flat": {"shape": "planar", "raised_atoms": 0, "distances_between_neighbours_ang": [2.61, 2.61, 2.62, 2.62, 2.79], "each_atom's_nearest_in_the_slab_ang": ["Ti 2.43", "Ti 2.43", "Ti 2.76, Ti 2.78, Ti 2.78", "Ti 2.73, Ti 2.76, Ti 2.76"], "heights_over_the_clean_slab's_highest_atom_but_H_ang": [1.87, 1.87, 2.35, 2.36], "largest_move_of_a_slab_atom_but_H_ang": 0.42, "atoms'_Hirshfeld_moments_muB": [0.0, 0.0, 0.0, 0.0], "moment_of_the_cell_muB": 13.1, "work_function_eV": 3.69, "binding_within_the_cluster_lifted_off_and_frozen_eV": 16.61, "binding_of_that_frozen_cluster_to_the_slab_eV": 15.17, "distance_to_its_periodic_image_ang": 7.3, "atoms_from_its_middle_ang": ["Ta -1.09 -1.87 -0.24", "Ta 1.08 1.87 -0.24", "Ta -1.20 0.70 0.24", "Ta 1.21 -0.70 0.25"], "nearest_slab_atoms_ang": ["Ti 1.53 2.64 -2.51", "Ti -1.52 -2.65 -2.50", "Ti 0.04 -0.02 -2.12", "Ti 2.75 0.08 -1.91", "Ti 1.30 -2.43 -1.91", "Ti -1.28 2.38 -1.98", "Ti -2.70 -0.08 -1.98"]}, "heaped": {"shape": "three-dimensional", "raised_atoms": 1, "distances_between_neighbours_ang": [2.5, 2.5, 2.5, 3.1, 3.1, 3.1], "each_atom's_nearest_in_the_slab_ang": ["Ti 2.49, Ti 2.70", "Ti 2.49, Ti 2.70", "Ti 2.49, Ti 2.70", "Ti 3.77"], "heights_over_the_clean_slab's_highest_atom_but_H_ang": [1.94, 1.94, 1.94, 3.69], "largest_move_of_a_slab_atom_but_H_ang": 0.28, "atoms'_Hirshfeld_moments_muB": [0.0, 0.0, 0.0, 0.0], "moment_of_the_cell_muB": 12.4, "work_function_eV": 3.94, "binding_within_the_cluster_lifted_off_and_frozen_eV": 16.28, "binding_of_that_frozen_cluster_to_the_slab_eV": 13.65, "distance_to_its_periodic_image_ang": 9.0, "atoms_from_its_middle_ang": ["Ta -0.86 1.57 -0.44", "Ta 1.79 -0.04 -0.44", "Ta -0.93 -1.53 -0.44", "Ta 0.00 0.00 1.31"], "nearest_slab_atoms_ang": ["Ti -1.47 2.57 -2.64", "Ti 2.96 -0.01 -2.64", "Ti -1.49 -2.56 -2.64", "Ti 0.00 0.00 -2.46", "Ti -2.74 0.02 -2.16", "Ti 1.39 2.35 -2.16", "Ti 1.35 -2.38 -2.16"]}}, "lone_adatom": {"binding_against_the_free_atom_eV": {"PBEsol": 6.87, "r²SCAN+rVV10": 6.0, "RPBE": 5.52}, "in_PBEsol": {"each_atom's_nearest_in_the_slab_ang": ["Ti 2.36, Ti 2.68, Ti 2.70"], "heights_over_the_clean_slab's_highest_atom_but_H_ang": [1.72], "largest_move_of_a_slab_atom_but_H_ang": 0.42, "atoms'_Hirshfeld_moments_muB": [0.6], "moment_of_the_cell_muB": 14.7, "work_function_eV": 4.19}}, "free_atom's_unpaired_electrons": {"PBEsol": 3.0, "r²SCAN+rVV10": 3.0, "RPBE": 3.0}, "bulk_metal_cohesive_energy_eV": {"PBEsol": 8.93, "r²SCAN+rVV10": 8.31, "RPBE": 7.48}, "clean_slab_in_PBEsol": {"work_function_eV": 4.47}, "other_runs": "Those of the lone adatom, the clean slab and the other references are in this pair's record of two atoms, and each smaller cluster's in its own.", "notes_on_the_results": {"doubts": ["The program questioned the state or energy of the lone adatom in PBEsol (unconfirmed_state), the flat cluster of 3 in PBEsol (unconfirmed_state), the flat cluster in PBEsol (unconfirmed_state), the heaped cluster in PBEsol (unconfirmed_state) and the clean slab in PBEsol (unconfirmed_state).", "The clean slab is magnetic in PBEsol, r²SCAN+rVV10 and RPBE, which may be an artefact, and the energies there include whatever of that magnetism the metal quenches."]}, "run_times": ["search for a cluster's structures on the learned potential PET-MAD-S v1.6.0 (68 atoms): 300 s on 8 vCPUs (Intel Xeon).", "search for a cluster's structures on the learned potential PET-OMat-S v1.0.0 (68 atoms): 243 s on 8 vCPUs (AMD EPYC).", "PBEsol points of a first look at a cluster (first steps chosen on PET-MAD-S v1.6.0, corrected to them), in the DFT code, 5 runs (68 atoms): 169 to 475 s each on 8 vCPUs (AMD EPYC, AMD EPYC 9755, Intel Xeon).", "PBEsol points of a first look at a cluster (first steps chosen on PET-OMat-S v1.0.0, corrected to them), in the DFT code, 4 runs (68 atoms): 184 to 436 s each on 8 vCPUs (AMD EPYC, Intel Xeon).", "PBEsol points that relax a cluster, with the search for lower states (first steps chosen on PET-OMat-S v1.0.0, corrected to them), in the DFT code (68 atoms): 1,690 s on 16 vCPUs (AMD EPYC).", "PBEsol points that relax a cluster, with the search for lower states (first steps chosen on PET-MAD-S v1.6.0, corrected to them), in the DFT code (68 atoms): 2,293 s on 16 vCPUs (AMD EPYC).", "r²SCAN+rVV10 points that relax a cluster, with the search for lower states (first steps chosen on PET-OMat-S v1.0.0, corrected to them), in the DFT code (68 atoms): 870 s on 16 vCPUs (AMD EPYC).", "RPBE points that relax a cluster, with the search for lower states (first steps chosen on PET-OMat-S v1.0.0, corrected to them), in the DFT code (68 atoms): 654 s on 16 vCPUs (Intel Xeon).", "PBEsol single points of a cluster lifted off its slab, with the search for lower states, in the DFT code, 2 runs (4 atoms): 74 to 96 s each on 8 vCPUs (AMD EPYC 9755, Intel Xeon).", "r²SCAN+rVV10 points that relax a cluster, with the search for lower states (first steps chosen on PET-MAD-S v1.6.0, corrected to them), in the DFT code (68 atoms): 1,186 s on 16 vCPUs (Intel Xeon).", "RPBE points that relax a cluster, with the search for lower states (first steps chosen on PET-MAD-S v1.6.0, corrected to them), in the DFT code (68 atoms): 692 s on 16 vCPUs (Intel Xeon)."]}